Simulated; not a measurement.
{"formula": "Sc12Co5Te", "space_group": "Immm", "property": "Bader charges", "method": {"name": "r²SCAN, with Bader's analysis of the density", "program": "our DFT code", "known_error": "In our tests on over 100 crystals, our DFT code's and VASP's mean charges of an element differed by 0.01 e in the median, and by about 0.3 e at most, in perchlorates, where our DFT code's match a calculation with all the electrons."}, "notes": ["Sites are numbered by element in the order of the structure's list, and are given only where an element's atoms differ by 0.05 e or more.", "A Bader charge is not an oxidation state: in a salt it's usually smaller, and in an alloy it also counts how the atoms share the space.", "Our own script averages the atoms' charges, and gives any maximum of the density on a bond between two like atoms of a non-metal or metalloid to those atoms.", "Electrons between the atoms, as in an electride, count as an atom's unless the density has a maximum there.", "The values leave out spin–orbit coupling.", "The remaining notes are on the crystal's structure and ground state.", "r²SCAN can give a metal moments that are too large, or that the real one lacks, and can choose the wrong order."], "structure": {"cell": {"a": 8.864, "b": 8.704, "c": 9.119}, "sites": [["Sc", "8l", 0, 0.3114, 0.3198], ["Sc", "8m", 0.1999, 0, 0.2217], ["Sc", "8n", 0.1782, 0.2735, 0], ["Co", "2a", 0, 0, 0], ["Co", "4e", 0.3471, 0, 0], ["Co", "4j", 0.5, 0, 0.3818], ["Te", "2c", 0.5, 0.5, 0]], "relaxed_in": "r²SCAN", "starting_structure": "a guess, made by putting other elements into another crystal's structure, and relaxing or resizing it with learned potentials"}, "values": {"mean_charges_e": {"Sc": 1.2, "Co": -2.53, "Te": -1.79}, "charges_of_unlike_sites_e": {"Sc1": 1.22, "Sc2": 1.12, "Sc3": 1.27, "Co1": -2.61, "Co2": -2.84, "Co3": -2.17}, "mean_basin_volumes_Å3": {"Sc": 14.2, "Co": 28.5, "Te": 39.2}}, "ground_state": {"method": "r²SCAN", "program": "our DFT code", "energy_above_hull_meV_per_atom": 4, "magnetic_order": "ferrimagnetic"}, "run_times": {"this_property": ["Our DFT code, r²SCAN single point with Bader charges (18 atoms, 256 k-points, spin-polarised): 69 s on 16 vCPUs (AMD EPYC)."]}}